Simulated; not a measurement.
{"film": "amorphous In–Ga oxide (In:Ga = 1:2)", "defect": "an added H₂ molecule", "series": "H₂ molecules in amorphous In–Ga oxide (In:Ga = 1:2), from site to site", "method": "Plane-wave PAW DFT in our DFT code, at the one k-point (¼, ¼, ¼) and at the film's own fixed lattice. r²SCAN found the structures, with the middle of a smooth cutoff at 330 eV in the searches and then at 540 eV. HSE06, DD-PBE0 and HISS are single points at those structures, at 510 eV. DD-PBE0 has 1/ε∞ = 0.284 of exact exchange, by the film's calculated ε∞, and HISS is a double range-separated hybrid. An even number of electrons was relaxed without spin, and then tested for a lower magnetic state in r²SCAN, but in the hybrids only at saddles with a narrow gap. \"HSE06, relaxed\" is no single point, but has each structure converged again in HSE06. At each charge DFT relaxed starting structures about the site, and for a full shell that stayed there a learned potential proposed more. The lowest form at the site was taken, which needn't be the lowest in the cell. Where hops were searched, it then settled, step by step, into any lower minimum that it reaches with its electrons kept, either over less than 0.2 eV or, if that minimum is no hop away, by a way no higher than its lowest hop. Values are for the settled form unless they say otherwise. Only intact H₂ was searched, and a split pair may lie lower. Its turning is treated as a harmonic vibration, which is crude in a wide void. A hop moves an O or H by over 1.5 Å to another site, or changes what an H is bonded to. It keeps any trapped electrons at every minimum and saddle on its way, and in r²SCAN has a barrier back of at least 0.15 eV. Its barrier is r²SCAN's highest saddle over the start, with no zero-point energy or correction for images. Where it has several, those within 0.1 eV of that one were tested too, and some lower ones, as where its prefactor is large. Its rate adds the waiting time over any of them that lengthens the wait by a quarter or more in some method. An untested one may still be the slowest. A rate is along that one way, and counts no time in any minimum but the start. A hop's end may fall further. A single hop may be undone, so these aren't the activation energies of diffusion. Climbing-image nudged elastic bands (NEBs) ran towards the likeliest neighbouring minima. A saddle was sought at each hump, and any that converged was relaxed down both sides, until saddles, or NEBs with no hump, joined the two ends, or a few rounds had run. The lowest hops found are given, with each sort of end in turn. Rates are from harmonic transition-state theory with quantum modes and no thermal expansion, times Skodje and Truhlar's tunnelling factor for a parabolic barrier. A prefactor is one saddle's rate divided by exp(−barrier/kT), so it includes the zero-point energy, which the barrier leaves out. Every method's rate has r²SCAN's prefactor, in which any other mode within 15 cm⁻¹ of zero counts as 15. The modes are the whole cell's, at the lower cutoff. Structures and charges are r²SCAN's. In, Ga and Zn count as bonded to O within 2.65, 2.35 and 2.5 Å, and to H within 2.45, 2.2 and 2.25. A bond to O is broken or made if it passes that by 0.15 Å on both sides. Coordinates are in Å from the O, the vacant site, the H or the middle of two H.", "film's_making": "The film is modelled by 8 cubic, periodic and stoichiometric cells of 180 atoms, with no surface and no hydrogen of their own. A learned potential cooled each from a melt, at 10 K/ps from 1,900 to 700 K, at no pressure. r²SCAN relaxed the cells to zero pressure, though a cube keeps a shear stress of about 1 GPa, and aged them: it put a vacancy (neutral, and +2) or a proton at each O, or a hydride beside each metal atom, relaxed, undid that and relaxed again, and kept any form that was over 0.04 eV lower with no O–O or metal–metal bond. A wider search can still find lower ones. A sputtered or ALD film isn't made so, and its structure may differ.", "known_errors": "At 34 sites r²SCAN's search was repeated with twice the effort and another seed. Of their 50 lowest barriers, 37 stayed within 0.05 eV. The rest moved by a median of 24%, and three several-fold, mostly as the defect began in another form. At the full cutoff and with opposite finite differences, 12 hops' r²SCAN prefactors moved by 0.08 of a decade (root mean square; 20%), but the harmonic approximation itself wasn't tested. Converged again in cells eight times as large, in r²SCAN at the lower cutoff, 61 barriers moved by 0.10 eV (root mean square; 12% of their mean), and most where the defect rearranges the film widely. Nine more had saddles whose filled level lay over r²SCAN's conduction edge or within 0.3 eV of it, and at least four of those ionised. Even with their electrons kept at the defect, the nine fell by 25% on average (17% in HSE06 at those structures), and two by over 75%. At the same structures, 31 r²SCAN barriers differed in VASP by 0.05 eV (root mean square; 6%). Against the RPA at the same structures, 36 barriers of defects with H were on average 12% lower in r²SCAN, and 7 to 8% in HSE06 and DD-PBE0, while HISS's scattered by 12%. For 24 of bare vacancies, the root mean square difference was 5% in HSE06 and DD-PBE0, 10% in r²SCAN and 14% in HISS.", "lab_check": "We found no measured barrier or rate that is known to be this defect's, so these values are unchecked. Models of films' anneals and transistors' drift that were built on like calculations have missed their tests against measurements.", "cell": {"atoms": "In24 Ga48 O108", "side_Å": 12.97, "film's_density_g/cm³": 5.82}, "site": "cell 3, site 79, an O that was chosen beside its cell's widest void", "charges": [{"charge": "0", "start": {"hydrogen_is": "H₂", "hydrogen": [{"nearest_O_Å": 2.29, "other_H_Å": 0.739, "Bader_charge_e": 0.0}, {"nearest_O_Å": 2.369, "other_H_Å": 0.739, "Bader_charge_e": -0.02}]}, "search": "33 relaxations at neighbouring places, 36 NEBs and 38 saddles", "hops": [{"hop": "from H₂ to one H on metal and a hydroxyl", "saddles_on_the_way": 1, "H_moves_Å": [2.03, 1.94], "film's_change": {"furthest_move": "Ga by 0.69 Å", "move_over_0.5_Å": "1 Ga and 1 O", "bonds_broken": "1 Ga–O", "bonds_made": "1 Ga–O"}, "saddle": {"its_unstable_mode_moves_most": "H", "hydrogen": [{"nearest_O_Å": 2.296, "its_metals": "Ga at 1.93 Å (4 O)", "other_H_Å": 0.844, "Bader_charge_e": -0.29}, {"nearest_O_Å": 1.456, "its_metals": "Ga at 2.11 Å (4 O)", "other_H_Å": 0.844, "Bader_charge_e": 0.27}], "imaginary_wavenumber_cm⁻¹": 451}, "end": {"hydrogen_is": "one H on metal and a hydroxyl", "hydrogen": [{"nearest_O_Å": 2.37, "its_metals": "Ga at 1.59 Å (4 O)", "other_H_Å": 1.389, "Bader_charge_e": -0.43}, {"nearest_O_Å": 0.987, "next_O_Å": 2.77, "between_those_O_Å": 2.67, "nearest_O's_metals": "Ga at 1.93 Å (5 O), In at 2.19 Å (5 O)", "other_H_Å": 1.389, "Bader_charge_e": 0.56}]}, "end_over_the_start_eV": {"r²SCAN": 0.4, "HSE06": 0.33, "DD-PBE0": 0.33, "HISS": 0.38, "HSE06, relaxed": 0.33}, "barrier_eV": {"r²SCAN": 0.97, "HSE06": 0.98, "DD-PBE0": 0.99, "HISS": 1.05, "HSE06, relaxed": 0.99}, "barrier's_range_across_methods": {"eV": 0.08, "percent_of_their_mean": 9}, "zero-point_change_eV": 0.0, "rates": {"100 °C": {"prefactor_THz": 5.6, "log10_of_the_rate_per_second": {"r²SCAN": -0.4, "HSE06": -0.5, "DD-PBE0": -0.6, "HISS": -1.5, "HSE06, relaxed": -0.6}, "range_in_decades": 1.1, "H's_rate_over_D's": 1.7}, "250 °C": {"prefactor_THz": 4.5, "log10_of_the_rate_per_second": {"r²SCAN": 3.3, "HSE06": 3.2, "DD-PBE0": 3.1, "HISS": 2.5, "HSE06, relaxed": 3.2}, "range_in_decades": 0.8, "H's_rate_over_D's": 1.7}, "400 °C": {"prefactor_THz": 3.8, "log10_of_the_rate_per_second": {"r²SCAN": 5.3, "HSE06": 5.2, "DD-PBE0": 5.2, "HISS": 4.7, "HSE06, relaxed": 5.2}, "range_in_decades": 0.6, "H's_rate_over_D's": 1.7}}}, {"hop": "from H₂ to one H on metal and a hydroxyl", "saddles_on_the_way": 1, "H_moves_Å": [2.45, 3.04], "film's_change": {"furthest_move": "Ga by 0.84 Å", "move_over_0.5_Å": "1 Ga and 2 O", "bonds_broken": "1 Ga–O", "bonds_made": "1 Ga–O"}, "saddle": {"its_unstable_mode_moves_most": "H", "hydrogen": [{"nearest_O_Å": 1.347, "next_O_Å": 2.65, "between_those_O_Å": 3.17, "nearest_O's_metals": "Ga at 1.82 Å (4 O), Ga at 1.85 Å (4 O)", "other_H_Å": 0.85, "Bader_charge_e": 0.34}, {"nearest_O_Å": 2.125, "its_metals": "Ga at 1.92 Å (4 O), Ga at 2.15 Å (4 O)", "other_H_Å": 0.85, "Bader_charge_e": -0.36}], "atoms_within_3.5_Å_of_the_moving_H_xyz": "H 0.00 0.00 0.00; H -0.32 0.57 -0.54; Ga -0.73 0.45 1.72; O -0.86 -1.37 1.38; Ga -0.69 -2.00 -0.35; O -0.65 1.46 -1.50; O 2.02 -0.02 0.97; O 1.06 -2.22 -0.89; O -0.16 2.19 1.55; O -1.63 -1.37 -1.90; Ga 2.52 -1.32 -0.18; O -2.44 1.16 1.43; Ga 0.75 2.61 -1.48; Ga -1.85 0.45 -2.48; Ga 2.98 1.47 0.72", "imaginary_wavenumber_cm⁻¹": 258}, "end": {"hydrogen_is": "one H on metal and a hydroxyl", "hydrogen": [{"nearest_O_Å": 1.02, "next_O_Å": 2.69, "between_those_O_Å": 3.22, "nearest_O's_metals": "Ga at 1.87 Å (4 O), Ga at 1.95 Å (4 O)", "other_H_Å": 1.144, "Bader_charge_e": 0.55}, {"nearest_O_Å": 2.129, "other_H_Å": 1.144, "Bader_charge_e": -0.5}]}, "end_over_the_start_eV": {"r²SCAN": 0.92, "HSE06": 0.86, "DD-PBE0": 0.85, "HISS": 0.91, "HSE06, relaxed": 0.86}, "barrier_eV": {"r²SCAN": 1.09, "HSE06": 1.06, "DD-PBE0": 1.07, "HISS": 1.12, "HSE06, relaxed": 1.06}, "barrier's_range_across_methods": {"eV": 0.05, "percent_of_their_mean": 5}, "zero-point_change_eV": 0.02, "rates": {"100 °C": {"prefactor_THz": 3.7, "log10_of_the_rate_per_second": {"r²SCAN": -2.2, "HSE06": -1.8, "DD-PBE0": -1.8, "HISS": -2.5, "HSE06, relaxed": -1.8}, "range_in_decades": 0.7, "H's_rate_over_D's": 1.3}, "250 °C": {"prefactor_THz": 3.5, "log10_of_the_rate_per_second": {"r²SCAN": 2.0, "HSE06": 2.3, "DD-PBE0": 2.3, "HISS": 1.8, "HSE06, relaxed": 2.3}, "range_in_decades": 0.5, "H's_rate_over_D's": 1.4}, "400 °C": {"prefactor_THz": 3.2, "log10_of_the_rate_per_second": {"r²SCAN": 4.3, "HSE06": 4.5, "DD-PBE0": 4.5, "HISS": 4.1, "HSE06, relaxed": 4.5}, "range_in_decades": 0.4, "H's_rate_over_D's": 1.4}}}, {"hop": "H₂ moves to another place", "saddles_on_the_way": 1, "H_moves_Å": [3.87, 4.33], "film's_change": {"furthest_move": "O by 0.26 Å"}, "saddle": {"its_unstable_mode_moves_most": "H", "hydrogen": [{"nearest_O_Å": 1.507, "its_metals": "In at 2.02 Å (5 O)", "other_H_Å": 0.784, "Bader_charge_e": 0.17}, {"nearest_O_Å": 2.017, "its_metals": "In at 1.94 Å (5 O)", "other_H_Å": 0.784, "Bader_charge_e": -0.16}], "atoms_within_3.5_Å_of_the_moving_H_xyz": "H 0.00 0.00 0.00; H -0.43 -0.55 0.35; In 1.49 -0.84 0.90; O 1.75 0.90 -0.43; O -1.22 0.87 -1.45; O -1.61 -1.38 0.79; Ga 0.53 1.61 -1.71; O 0.58 0.55 2.44; Ga -2.58 0.12 0.03; O 0.64 -2.68 0.23; O -2.22 1.38 1.52; O -0.60 -1.82 -2.45; In -1.33 -2.84 -0.73; Ga -1.19 0.64 2.97; Ga -1.97 -0.43 -2.81", "imaginary_wavenumber_cm⁻¹": 186}, "end": {"hydrogen_is": "H₂", "hydrogen": [{"nearest_O_Å": 2.047, "its_metals": "In at 2.19 Å (5 O)", "other_H_Å": 0.748, "Bader_charge_e": -0.08}, {"nearest_O_Å": 1.876, "its_metals": "In at 2.27 Å (5 O)", "other_H_Å": 0.748, "Bader_charge_e": 0.07}]}, "end_over_the_start_eV": {"r²SCAN": 0.79, "HSE06": 0.78, "DD-PBE0": 0.78, "HISS": 0.82, "HSE06, relaxed": 0.79}, "barrier's_range_across_methods": {"eV": 0.1, "percent_of_their_mean": 6}, "zero-point_change_eV": 0.06, "rates": {"100 °C": {"prefactor_THz": 0.3, "log10_of_the_rate_per_second": {"r²SCAN": -13.0, "HSE06": -12.5, "DD-PBE0": -12.7, "HISS": -13.9, "HSE06, relaxed": -12.6}, "range_in_decades": 1.4, "H's_rate_over_D's": 0.9}, "250 °C": {"prefactor_THz": 0.42, "log10_of_the_rate_per_second": {"r²SCAN": -5.9, "HSE06": -5.5, "DD-PBE0": -5.7, "HISS": -6.5, "HSE06, relaxed": -5.5}, "range_in_decades": 1.0, "H's_rate_over_D's": 1.1}, "400 °C": {"prefactor_THz": 0.46, "log10_of_the_rate_per_second": {"r²SCAN": -1.9, "HSE06": -1.6, "DD-PBE0": -1.8, "HISS": -2.4, "HSE06, relaxed": -1.7}, "range_in_decades": 0.8, "H's_rate_over_D's": 1.3}}}]}], "note_on_the_runs": "A run of rough relaxations has up to four, with the time of all and the steps of the longest.", "run_times": ["rough r²SCAN relaxations of a search, in our DFT code, 9 runs (182 atoms): 137 to 463 s each on 8 vCPUs (AMD EPYC).", "rough r²SCAN bands, with their saddles and descents, in our DFT code, 36 runs (182 atoms): 123 to 5,498 s each on 8 vCPUs (AMD EPYC, Intel Xeon).", "r²SCAN saddle search and single point, in our DFT code, 3 runs (182 atoms): 214 to 458 s each on 8 vCPUs (AMD EPYC, Intel Xeon).", "single points in HSE06, DD-PBE0, HISS, with the search for lower states, in our DFT code, 6 runs (182 atoms): 42 to 52 s each on one H100.", "HSE06 saddle search and single point, in our DFT code, 3 runs (182 atoms): 30 to 36 s each on one H100.", "r²SCAN relaxation and single point, in our DFT code, 3 runs (182 atoms): 179 to 207 s each on 8 vCPUs (AMD EPYC).", "HSE06 relaxation and single point, in our DFT code, 3 runs (182 atoms): 24 to 34 s each on one H100.", "the whole cell's rough r²SCAN force constants, by finite differences, in our DFT code, 4 runs (182 atoms): 203 to 216 s each on one H100."]}